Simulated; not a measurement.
{"formula": "La2BiInO7", "space_group": "Imma", "property": "lattice thermal conductivity", "of": {"temperature_K": 300}, "method": {"name": "the phonons' Boltzmann equation with three-phonon, four-phonon and isotope scattering, and wave-like tunnelling between branches, on forces from r²SCAN", "program": "The DFT code, phono3py 4.13 and FourPhonon 1.3, with our own scripts for the force constants", "known_error": "In our test of r²SCAN near 300 K on 44 crystals that are bonded in three dimensions, it lay typically 13% above single crystals' measured values and 50% above polycrystals', and one in ten was off by a factor of 2."}, "notes": ["The crystal is taken as perfectly ordered, and any mixing of its elements on one kind of site, as in a solid solution, would usually lower the conductivity, and greatly if their masses differ widely.", "The conductivity is a mean over directions, for the perfect lattice as it is at 0 K, whether or not that survives to this temperature.", "The force constants were fitted to the forces in 64 randomly displaced supercells, with Born charges found by perturbation theory with r²SCAN.", "The strongest bonds set the cubic forces' share, which says little of a loosely held atom.", "The carriers' medians are weighted by the heat that each mode carries, and that of the free path needn't be the product of the other two. These medians follow whichever modes still carry the heat, so more scattering can raise them.", "Branches are counted from the lowest at each wavevector.", "The phonons' mesh has 250 wavevectors, and a listed mode's share of the heat is that of all its equivalent wavevectors together. The modes nearest Γ also stand for the longer waves that the mesh misses, so their shares, and those of the lowest frequencies, depend on the mesh.", "Tunnelling between branches is in the conductivity, and is left out of the shares of the heat and of the medians.", "An element's sites are numbered in the order in which the structure lists them.", "Wavevectors q are in the reciprocal axes of the conventional cell.", "The vibrations are calculated without spin–orbit coupling, which can shift them with such heavy atoms.", "The remaining notes are on the crystal's structure and ground state.", "The gap of an oxide of Zn, Cd, In or tetravalent Sn in r²SCAN is often half the real one."], "structure": {"cell": {"a": 7.649, "b": 7.818, "c": 10.889}, "sites": [["La", "4a", 0, 0, 0], ["La", "4c", 0.25, 0.25, 0.25], ["Bi", "4b", 0, 0, 0.5], ["In", "4d", 0.25, 0.25, 0.75], ["O", "4e", 0, 0.25, 0.1264], ["O", "4e", 0, 0.25, 0.4209], ["O", "4e", 0, 0.25, 0.8427], ["O", "16j", 0.2043, 0.033, 0.6255]], "relaxed_in": "r²SCAN", "starting_structure": "a guess, made by putting other elements into another crystal's structure, and relaxing or resizing it with learned potentials"}, "values": {"conductivity_W_per_m_K": 4.8, "conductivity_by_axis_W_per_m_K": {"a": 4.5, "b": 5.3, "c": 4.7}, "isotopically_pure_conductivity_W_per_m_K": 4.8, "conductivity_in_100_nm_grains_W_per_m_K": 2.9, "conductivity_by_axis_within_one_100_nm_grain_W_per_m_K": {"a": 2.9, "b": 3.1, "c": 2.7}, "frequency_below_which_heat_is_carried_in_100_nm_grains_cm-1": {"50%": 61, "90%": 183}, "percent_of_heat_by_the_lowest_three_branches_in_100_nm_grains": 58, "lattice_thermal_diffusivity_mm2_per_s": 2.1, "isochoric_heat_capacity_MJ_per_m3_K": 2.31, "heat_carriers": {"median_free_path_nm": 66, "median_speed_km_per_s": 2.8, "median_lifetime_ps": 22, "percent_of_heat_capacity_that_carries_half_the_heat": 0.4}, "frequency_below_which_heat_is_carried_cm-1": {"50%": 45, "90%": 125}, "percent_of_heat_by_frequency_cm-1": {"0 to 40": 42, "40 to 60": 25, "60 to 80": 10, "80 to 100": 5, "100 to 120": 7, "120 to 140": 2, "140 to 160": 1, "160 to 180": 1, "180 to 200": 1, "over 200": 5}, "percent_of_heat_by_branch": {"1": 32, "2": 26, "3": 16, "4": 4, "5": 1, "6": 1, "7 to 66": 20}, "modes_that_carry_the_most_heat": [{"branch": 3, "at": "q = (0, 0, 1/5)", "equivalent_wavevectors": 2, "frequency_cm-1": 35, "speed_km_per_s": 5.6, "lifetime_ps": 76, "percent_of_heat": 6.9}, {"branch": 1, "at": "q = (0, 1/5, 0)", "equivalent_wavevectors": 2, "frequency_cm-1": 26, "speed_km_per_s": 2.9, "lifetime_ps": 130, "percent_of_heat": 5.4}, {"branch": 1, "at": "q = (0, 1/5, 1/5)", "equivalent_wavevectors": 4, "frequency_cm-1": 31, "speed_km_per_s": 2.8, "lifetime_ps": 82, "percent_of_heat": 4.8}, {"branch": 1, "at": "q = (1/5, 0, 0)", "equivalent_wavevectors": 2, "frequency_cm-1": 26, "speed_km_per_s": 2.8, "lifetime_ps": 98, "percent_of_heat": 3.9}, {"branch": 2, "at": "q = (0, 1/5, 1/5)", "equivalent_wavevectors": 4, "frequency_cm-1": 32, "speed_km_per_s": 2.8, "lifetime_ps": 59, "percent_of_heat": 3.5}, {"branch": 3, "at": "q = (0, 1/5, 0)", "equivalent_wavevectors": 2, "frequency_cm-1": 50, "speed_km_per_s": 5.6, "lifetime_ps": 23, "percent_of_heat": 3.5}, {"branch": 1, "at": "q = (1/5, 1/5, 1/5)", "equivalent_wavevectors": 8, "frequency_cm-1": 41, "speed_km_per_s": 2.8, "lifetime_ps": 31, "percent_of_heat": 3.2}, {"branch": 2, "at": "q = (1/5, 0, 1/5)", "equivalent_wavevectors": 4, "frequency_cm-1": 32, "speed_km_per_s": 2.8, "lifetime_ps": 43, "percent_of_heat": 2.6}], "heat_capacity_weighted_anharmonic_linewidth_percent_of_frequency": 3.0, "cubic_forces_at_classical_thermal_displacements_percent_of_harmonic": 16, "four_phonon_percent_of_heat_carrying_phonons_scattering": 8, "tunnelling_percent_of_conductivity": 9}, "ground_state": {"method": "r²SCAN", "program": "dft", "energy_above_hull_meV_per_atom": 0, "magnetic_order": "none"}, "notes_on_the_results": {"notes": ["The conductivity would be 14% higher without four-phonon scattering, and unchanged in the relaxation-time approximation.", "Our own correction for the longest sound waves, which phono3py's mesh samples poorly, gives 18% of the conductivity.", "The grains' walls are taken to scatter every phonon. The conductivity in grains includes 0.44 W/(m K) of tunnelling, which was calculated again with the walls' scattering added to the modes' widths. The values by axis within one grain include tunnelling.", "Tunnelling isn't calculated again for the mean values without four-phonon scattering and with one isotope of each element, but is held at 0.44 W/(m K).", "By the fitted force constants, the lowest optical mode at Γ is 59 cm⁻¹, with 93% of its kinetic energy on La (80% on La1 and 13% on La2); and the lowest mode of the waves that double the cell, at q = (1/2, 0, 1/2), is 58 cm⁻¹, with 93% of its kinetic energy on La (93% on La1). A mode can be low because its atoms are heavy, so these shares needn't show which atom is held most loosely.", "A separate calculation of its harmonic spectrum, by frozen waves, found no imaginary mode at its own wavevectors."]}, "run_times": {"this_property": ["Drawing of randomly displaced supercells: 2 s on 4 vCPUs (AMD EPYC).", "r²SCAN single point, 68 runs: from 11 s (66 atoms, 12 k-points) to 60 s (110 atoms, 12 k-points) on 16 vCPUs, summing to 31 min.", "r²SCAN DFPT permittivity and Born charges with their ground state (22 atoms, 4×4×4 k-mesh, further k-points of its own for the field's response): 80 s on 16 vCPUs (AMD EPYC).", "phono3py and FourPhonon, phonon Boltzmann transport with three-phonon scattering and randomly sampled four-phonon processes, after a fit of force constants to given forces (22 atoms, 250 three-phonon q-points): 5.9 min on 16 vCPUs (Intel Xeon).", "Together these used 10 vCPU-hours."]}}